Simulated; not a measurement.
{"subject": "Segregation of Br to the Σ3 (112)[1-10] symmetric tilt boundary of Mo (bcc)", "series": ["Guests at the Σ3 (112)[1-10] symmetric tilt boundary of Mo (bcc), in which the guest changes", "Br at the grain boundaries of Mo (bcc), in which the boundary changes", "Br at the Σ3 (112)[1-10] symmetric tilt boundary of bcc metals, in which the host changes"], "method": "Plane-wave PAW r²SCAN, at a cutoff of 450 eV, with no spin–orbit coupling, zero-point energy or entropy. The periodic cell has 120 sites and one guest for every 0.73 nm² of the boundary, 8.9 Å from its images. Its size is fixed, and its second boundary, whose atoms are held, is 12.9 Å away. The learned potential PET-MAD proposed forms at the boundary from 18 starts. r²SCAN relaxed 3 of those forms, mostly the likeliest to be lowest. The perfect crystal, in a cell of 128 sites, was searched likewise. The starts had the guest both on sites and in holes, and an atom that it replaces goes to the perfect crystal. A guest beside a vacancy wasn't tried, and a large one may lie lower there. Relaxations ran to 0.015 eV/Å, looser than the program's default, on 6 k-points with a Gaussian smearing of 0.25 eV. Each energy is a single point on 30 k-points, at a smearing of 0.15 eV, with a search for lower electronic states, extrapolated to no smearing. In those the program solves a few k-points and interpolates to the rest, which isn't its default, and the search's trials take a coarser mesh. The other cells' meshes are about as dense. The other methods are such single points on r²SCAN's lowest structures, scaled to their own volume of Mo: PBEsol (300 eV, lengths × 0.9932) and RPBE (300 eV, lengths × 1.008). Neighbours are an element's atoms up to 1.25 times as far as its nearest. A segregation energy is a form's energy less that of the guest's lowest form in the perfect crystal, so a negative one means that the boundary binds it. Whether the guest would dissolve or precipitate isn't tested.", "known_errors": "In our tests on 14 cases in metals, twice the area moved the lowest segregation energy by 0.04 eV on average (6% of the mean size, and at most 0.20 eV), and the change in the work of separation by 0.05 eV on average (5% of the mean size, and at most 0.39 eV). Harder searches on other potentials found a form over 0.05 eV lower, in the bulk or at the boundary, in none of 40 random cases, and on the faces in 1 of 40.", "lab_check": "This sort missed its lab check, of segregation energies in metals. Differences between guests' enthalpies in one metal were off by 0.43 eV, or 139% of their measured size. The median of three of our higher-energy boundaries stood for a polycrystal. Ours is the lowest site's energy at 0 K, while a measurement is made hot, and averages over many sites.", "clean_boundary": {"method": "r²SCAN", "crystal": "bcc", "sigma": 3, "disorientation_deg": 60.0, "energy_J_m2": 0.627, "excess_volume_A": 0.07, "work_of_separation_J_m2": 5.64, "roomiest_hole_radius_A": 1.95, "roomiest_hole_radius_in_the_bulk_A": 1.76, "repeat_in_coincidence_cells": 1, "found_by": "A search of 3,682 trials on interatomic potentials, ranked by the learned PET-MAD, varied the grains' slide, the boundary's number of atoms and its repeat, at the crystal's composition. r²SCAN relaxed the lowest candidates, and this is the lowest of those that ended soundly, or the simplest that ties with it."}, "in_the_perfect_crystal": [{"form": "in place of Mo", "r²SCAN": {"site_without_the_guest": {"neighbours": "14 Mo at a mean 2.91 Å", "Voronoi_volume_A3": 15.6}, "guest_to_neighbours_A": {"Mo": [2.75, 2.75, 2.75, 2.75, 2.75, 2.75, 2.76, 2.76, 3.2, 3.2, 3.2, 3.2, 3.2, 3.2]}, "guest_Voronoi_volume_A3": 16.1, "largest_move_of_the_host_A": 0.05, "guest_Bader_charge_e": -0.71}}], "at_the_boundary": [{"form": "in place of Mo, 1.4 Å from the plane", "such_places_per_nm2": 16.45, "r²SCAN": {"site_without_the_guest": {"neighbours": "13 Mo at a mean 2.89 Å", "Voronoi_volume_A3": 15.9}, "guest_to_neighbours_A": {"Mo": [2.65, 2.67, 2.74, 2.75, 2.79, 2.8, 2.81, 2.86, 3.17, 3.19, 3.2, 3.24, 3.25]}, "guest_Voronoi_volume_A3": 16.5, "largest_move_of_the_host_A": 0.08, "guest_Bader_charge_e": -0.72, "segregation_energy_eV": -0.56}}, {"form": "in place of Mo, on the plane (the roomiest site)", "such_places_per_nm2": 8.22, "r²SCAN": {"site_without_the_guest": {"neighbours": "14 Mo at a mean 2.94 Å", "Voronoi_volume_A3": 16.2}, "guest_to_neighbours_A": {"Mo": [2.68, 2.76, 2.76, 2.77, 2.77, 2.78, 2.78, 2.84, 3.21, 3.22, 3.26, 3.26, 3.26, 3.26]}, "guest_Voronoi_volume_A3": 16.6, "largest_move_of_the_host_A": 0.07, "guest_Bader_charge_e": -0.72, "segregation_energy_eV": -0.31}}, {"form": "in place of Mo, 2.6 Å from the plane (the tightest site)", "such_places_per_nm2": 16.45, "r²SCAN": {"site_without_the_guest": {"neighbours": "14 Mo at a mean 2.91 Å", "Voronoi_volume_A3": 15.6}, "guest_to_neighbours_A": {"Mo": [2.6, 2.62, 2.62, 2.73, 2.77, 2.87, 2.88, 2.96, 3.16, 3.16, 3.16]}, "guest_Voronoi_volume_A3": 16.2, "largest_move_of_the_host_A": 0.13, "guest_Bader_charge_e": -0.72, "segregation_energy_eV": -0.11}}], "lowest_form": {"segregation_energy_eV": {"r²SCAN": -0.56, "PBEsol": -0.4, "RPBE": -0.44}, "agreement": "The methods agree on the sign. In r²SCAN, PBEsol and RPBE the boundary binds the guest. They span 0.16 eV, or 29% of the largest."}, "cohesion": {"method": "The cell is parted at the weakest cut that was found for the clean boundary (others may be as weak) by 13 Å of vacuum, with a dipole correction, and relaxed. The change in the work of separation is the guest's energy on the faces less that in its lowest form at the boundary (Rice and Wang's measure), so a positive one strengthens it and a negative one embrittles it. This is ideal brittle parting, with no plasticity, and it matters only as far as the guest gathers there. r²SCAN relaxed 6 of the potential's forms on the faces.", "lab_check": "This sort passed its lab check, of the sign of a guest's effect on cohesion in metals. Most of those measurements are loose, and the size of the change is unchecked.", "with_the_guest_in_its_lowest_form_on_or_just_under_either_face": {"form": "added, 2.3 Å beyond the outermost plane of a face", "r²SCAN": {"guest_to_neighbours_A": {"Mo": [2.6, 2.62]}, "largest_move_of_the_host_A": 0.09, "guest_Bader_charge_e": -0.57, "change_in_work_function_eV": 0.27, "segregation_energy_eV": -6.69}, "change_in_work_of_separation_eV_per_guest": {"r²SCAN": -6.13, "PBEsol": -5.44, "RPBE": -5.83}, "at_this_coverage": {"r²SCAN": {"J_m2": -1.35, "percent_of_the_clean_work": -23.9}}, "agreement": "The methods agree on the sign. In r²SCAN, PBEsol and RPBE it lowers the work of separation of the boundary. They span 0.69 eV, or 11% of the largest."}, "with_the_guest_left_where_that_cut_finds_it": {"form": "1.4 Å beyond the outermost plane of a face, with one Mo site left empty 1.9 Å away", "r²SCAN": {"site_without_the_guest": {"neighbours": "8 Mo at a mean 2.80 Å"}, "guest_off_that_site_A": 1.89, "guest_to_neighbours_A": {"Mo": [2.55, 2.8]}, "largest_move_of_the_host_A": 0.07, "guest_Bader_charge_e": -0.6, "change_in_work_function_eV": 0.11, "segregation_energy_eV": -5.61}, "change_in_work_of_separation_eV_per_guest": {"r²SCAN": -5.05, "PBEsol": -4.42, "RPBE": -4.83}, "at_this_coverage": {"r²SCAN": {"J_m2": -1.11, "percent_of_the_clean_work": -19.7}}, "agreement": "The methods agree on the sign. In r²SCAN, PBEsol and RPBE it lowers the work of this parting, which isn't the easiest. They span 0.63 eV, or 12% of the largest."}}, "structure": {"about": "The lowest form at the boundary, relaxed in r²SCAN, in Å, from the guest outwards. The boundary is normal to z.", "cell": [[8.912, 0.0, 0.0], [4.456, 8.186, 0.0], [0.0, 0.0, 25.87]], "atoms": "Br 0.00 0.00 0.00; Mo -0.01 -0.03 2.65; Mo -0.01 2.67 -0.11; Mo 2.24 0.83 -1.34; Mo -2.25 0.83 -1.34; Mo 2.25 -1.00 1.30; Mo -0.01 -0.98 -2.62; Mo -2.28 -1.00 1.30; Mo -0.01 -2.86 -0.10; Mo 2.28 1.78 1.31; Mo -2.30 1.78 1.31; Mo -0.01 1.78 -2.67; Mo 2.23 -1.94 -1.34; Mo -2.25 -1.93 -1.34; Mo -0.01 2.70 2.63; Mo -0.01 -2.77 2.65; Mo 2.21 3.54 -1.34; Mo -2.23 3.54 -1.34; Mo -4.47 -0.08 -0.09; Mo 2.23 -0.06 -3.90; Mo -2.24 -0.06 -3.90; Mo 2.22 -3.71 1.29; Mo -2.24 -3.71 1.29; Mo -0.01 -3.71 -2.63; Mo 2.22 0.86 3.90; Mo -2.24 0.86 3.90; Mo 2.21 -1.88 3.89; Mo -2.24 -1.88 3.89; Mo -4.47 -0.07 2.64; Mo 4.44 2.69 -0.10; Mo 2.22 2.67 -3.92; Mo -2.23 2.67 -3.92; Mo -0.01 -0.95 5.16; Mo -4.46 -0.98 -2.62; Mo 0.00 0.84 -5.21; Mo -4.47 -2.82 -0.08; Mo 2.22 -2.80 -3.91; Mo -2.23 -2.80 -3.90; Mo 4.45 1.74 -2.62; Mo -0.01 1.77 5.17; Mo -0.01 -1.88 -5.18; Mo 2.21 3.59 3.90; Mo -2.23 3.59 3.90; Mo 4.44 2.67 2.63; Mo -4.47 -2.76 2.64; Mo 0.00 3.57 -5.19; Mo -4.46 -3.68 -2.62; Mo -0.01 -3.69 5.18; Mo 2.22 -0.05 6.46; Mo -2.24 -0.05 6.46; Mo 4.45 0.84 -5.19; Mo -4.46 -0.95 5.18; Mo 2.22 -0.98 -6.48; Mo -2.23 -0.98 -6.48; Mo 4.45 1.77 5.17; Mo 2.22 1.75 -6.48; Mo -2.23 1.75 -6.48; Mo -4.46 -1.88 -5.20; Mo 2.22 2.68 6.46; Mo -2.23 2.68 6.46; Mo 2.22 -2.77 6.46; Mo -2.23 -2.77 6.46; Mo 4.45 3.57 -5.18; Mo -0.01 -0.07 -7.76; Mo -4.47 -3.68 5.18; Mo 2.22 -3.70 -6.48; Mo -2.23 -3.70 -6.48; Mo -0.01 0.85 7.75; Mo -0.01 -1.87 7.75; Mo -0.01 2.66 -7.76; Mo -0.01 -2.80 -7.76; Mo -0.01 3.58 7.74; Mo -4.46 -0.07 -7.76; Mo 4.45 0.86 7.75; Mo -4.46 -1.87 7.75; Mo 4.45 2.66 -7.76; Mo 2.22 0.86 -9.05; Mo -2.23 0.86 -9.05; Mo 2.22 -0.97 9.04; Mo -2.24 -0.97 9.04; Mo -4.46 -2.80 -7.76; Mo 2.22 1.76 9.04; Mo -2.24 1.76 9.04; Mo 2.22 -1.87 -9.05; Mo -2.23 -1.87 -9.05; Mo 4.45 3.59 7.75; Mo 2.22 3.59 -9.05; Mo -2.23 3.59 -9.05; Mo 2.22 -3.69 9.04; Mo -2.24 -3.69 9.04; Mo -0.01 -0.06 10.32; Mo 0.00 -0.97 -10.30; Mo 0.00 1.76 -10.30; Mo -0.01 2.67 10.32; Mo -0.01 -2.79 10.31; Mo 0.00 -3.70 -10.30; Mo -4.46 -0.06 10.32; Mo -4.46 -0.97 -10.30; Mo 4.45 1.76 -10.30; Mo 4.45 2.67 10.32; Mo -4.46 -2.79 10.32; Mo -4.46 -3.70 -10.30; Mo 2.22 0.86 11.60; Mo -2.23 0.86 11.60; Mo 2.22 -0.04 -11.66; Mo -2.23 -0.04 -11.66; Mo 2.22 -1.87 11.60; Mo -2.23 -1.87 11.60; Mo 2.22 2.68 -11.66; Mo -2.23 2.68 -11.66; Mo 2.22 -2.77 -11.66; Mo -2.23 -2.77 -11.66; Mo 2.22 3.59 11.60; Mo -2.23 3.59 11.60; Mo 0.00 -0.97 12.86; Mo 0.00 1.76 12.86; Mo 0.00 -3.70 12.86; Mo -4.46 -0.97 12.86; Mo 4.45 1.76 12.86; Mo -4.46 -3.70 12.86"}, "run_times": ["relaxations with the learned potential PET-MAD, which propose the guest's sites, 3 runs (120 to 128 atoms): 69 to 130 s each on 16 vCPUs (AMD EPYC, Intel Xeon).", "r²SCAN relaxation, 9 runs (120 to 129 atoms): 177 to 1,455 s each on 8 vCPUs (AMD EPYC, Intel Xeon).", "r²SCAN single point, with a search for lower electronic states, in the DFT code, 6 runs (120 to 128 atoms): 331 to 1,207 s each on 16 vCPUs (AMD EPYC, Intel Xeon).", "PBEsol stresses of the perfect crystal, for its lattice, in the DFT code (1 atoms): 5 s on 16 vCPUs (AMD EPYC).", "PBEsol single point, with a search for lower electronic states, in the DFT code, 3 runs (120 to 128 atoms): 144 to 208 s each on 16 vCPUs (AMD EPYC).", "RPBE stresses of the perfect crystal, for its lattice, in the DFT code (1 atoms): 4 s on 16 vCPUs (AMD EPYC).", "RPBE single point, with a search for lower electronic states, in the DFT code, 3 runs (120 to 128 atoms): 100 to 302 s each on 16 vCPUs (AMD EPYC).", "PBEsol single point, with a search for lower electronic states, in the DFT code, 3 runs (120 to 121 atoms): 19 to 31 s each on one H100.", "RPBE single point, with a search for lower electronic states, in the DFT code, 3 runs (120 to 121 atoms): 27 to 29 s each on one H100.", "r²SCAN relaxation, in which at least one calculation stopped for want of memory, 9 runs: 344 to 1,875 s each on 8 vCPUs (AMD EPYC, AMD EPYC 9755).", "r²SCAN relaxation (120 atoms): 177 s on 16 vCPUs (AMD EPYC).", "r²SCAN relaxation, 8 runs (120 to 121 atoms): 16 to 33 s each on one H100.", "r²SCAN single point, with a search for lower electronic states, in the DFT code (120 atoms): 69 s on one H200.", "r²SCAN single point, with a search for lower electronic states, in the DFT code, 2 runs (120 to 121 atoms): 79 to 81 s each on one H100.", "PBEsol single point, with a search for lower electronic states, in the DFT code (120 atoms): 33 s on one H200.", "RPBE single point, with a search for lower electronic states, in the DFT code (120 atoms): 29 s on one H200."]}